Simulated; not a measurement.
{"material": "Fm-3m CaS(100) on Fm-3m CaTe(100)", "family": "junctions of semiconductors and insulators", "design": {"substrate": "CaTe", "film": "CaS", "fit": 1}, "method": "One abrupt interface between two stoichiometric slabs in vacuum, at 0 K, with the film strained to the substrate. Indices are on the axes of each space group's standard setting. Each crystal was relaxed beforehand in r²SCAN+rVV10 in VASP. The learned potential PET-MAD ranked its faces and endings, and with D3 chose the arrangement, and but for magnetic metals and some other magnets set the film's thinning and inner displacements and each slab's far face, which DFT holds as they are. r²SCAN+rVV10 in our DFT code (PAW, 480 eV, dipole correction) relaxed up to 6 Å on each side of the interface, and the same atoms of each slab alone, for up to three pairs of endings. The values are those of the pair with the highest work of separation less the cost of its two cuts, which is the potential's less what the bare slabs gain in DFT. Band edges are those of the unstrained bulk crystals in HSE06, plus any spin–orbit shift from r²SCAN in VASP, lined up by the atoms' potentials in each slab's middle, and followed to the interface along any field there.", "check_against_measurements": {"summary": "The valence offsets were compared with published measurements on 103 pairs, whatever face was measured, and the conduction offsets on 40, many of them derived from measured gaps. They were 0.91 and 0.93 eV off (root mean square). Half of the valence offsets were within 0.38 eV, but 19 missed by over 1 eV, and the worst by 3.9 eV. Sorted afterwards, those with a face that is said to be made neutral by a partly filled plane, or with a warning of a field, did no better than predicting no change, and those with a gap of over 6 eV were about 1.2 eV off. The work and the dipole are unchecked. About a fifth of the library was added after this comparison: most of its magnets, ordered alloys and semimetals, every crystal of over 24 atoms, and those with Pr, Nd or a noble gas.", "properties": {"valence offset": {"bar": "missed, with a mean error in a change of 0.92 eV, against a bar of 0.35 and 1.76 for predicting no change", "least_change_taken_as_resolved": "0.95 eV"}, "conduction offset": {"bar": "missed, with a mean error in a change of 0.70 eV, against a bar of 0.35 and 1.42 for predicting no change", "least_change_taken_as_resolved": "0.95 eV"}}}, "known_limit": "Our DFT code often warns that a k-mesh, which is shifted off Γ, lacks the crystal's symmetry. For 107 bulk crystals with that warning, the HSE06 gaps were within 0.1 eV of VASP's. Its effect on the slabs is untested.", "warnings": ["Nothing tests how far the two crystals would react in time, or whether this interface could be grown. Other faces, endings or oxygen contents can give very different values."], "substrate": {"formula": "CaTe", "space_group": "Fm-3m", "lattice_lengths_A": [6.36, 6.36, 6.36], "face": "(100)", "cells_in_the_ending": 1, "outer_planes_before_relaxing": "CaTe, CaTe at 3.2 Å", "on_the_relaxed_bare_face": "each element's outermost atom lies at a depth of 0.0 Å for Te and 0.2 Å for Ca", "hse06_gap_eV": 2.02, "r2scan_rvv10_gap_without_spin_orbit_coupling_eV": 1.9, "spin_orbit_coupling_included": true, "bare_ionisation_energy_eV": 4.66, "bare_electron_affinity_eV": 2.64}, "film": {"formula": "CaS", "space_group": "Fm-3m", "lattice_lengths_A": [5.684, 5.684, 5.684], "face": "(100)", "cells_in_the_ending": 1, "outer_planes_before_relaxing": "CaS, CaS at 2.8 Å", "on_the_relaxed_bare_face": "each element's outermost atom lies at a depth of 0.0 Å for S and 0.1 Å for Ca", "note": "The lattice lengths are the unstrained crystal's, and the bare levels the strained film's.", "hse06_gap_eV": 3.4, "r2scan_rvv10_gap_without_spin_orbit_coupling_eV": 2.75, "spin_orbit_coupling_included": false, "bare_ionisation_energy_eV": 5.46, "bare_electron_affinity_eV": 2.06}, "fit": "5 cells of CaS(100) on 4 of CaTe(100), with [031] along [011], in 80.9 Å² and 118 atoms; the film is strained by +0.1% and +0.1% in the plane and +0.2% along its normal", "values": {"valence_offset_eV": -0.99, "conduction_offset_eV": 0.38, "work_of_separation_J_per_m2": 0.36, "shortest_distance_across_A": 2.94, "interface_dipole_eV": -0.19, "alignment": "straddling (type I), with the lower conduction edge in CaTe and the higher valence edge in CaTe"}, "standard_errors": {}, "definitions": {"valence_offset_eV": "The film's valence edge less the substrate's.", "conduction_offset_eV": "The film's conduction edge less the substrate's.", "work_of_separation_J_per_m2": "The energy to part the interface into two relaxed slabs, with the film still strained.", "shortest_distance_across_A": "The shortest distance between an atom of the substrate and one of the film.", "interface_dipole_eV": "How far joining raises the film's levels against the substrate's, from where a common vacuum level puts them."}, "search": ["the learned potential PET-MAD, with D3's dispersion, relaxed 32 placings, and has a work of separation of 0.36 J/m² for this one", "CaTe ends, before relaxing and in one cell of its face, in CaTe, CaTe at 3.2 Å", "CaS ends, before relaxing and in one cell of its face, in CaS, CaS at 2.8 Å"], "other_endings": [], "bonding": "shortest distance across 2.94 Å (S–Ca, the film's atom first); contacts within 1.17 times their covalent radii and 0.7 Å of both atoms' shortest: S–Ca 1.2 per nm² at 2.94 Å, Ca–Te 4.9 per nm² at 3.55–3.58 Å, Ca–Ca 6.2 per nm² at 3.84–4.05 Å", "structure": {"cell_A": [[8.994, 0.0, 0.0], [0.0, 8.994, 0.0], [0.0, 0.0, 50.4]], "symbols": "Ca Te Ca Te Ca Te Ca Te Ca Te Ca Te Ca Te Ca Te Ca Te Ca Te Ca Te Ca Te Ca Te Ca Te Ca Te Ca Te Ca Te Ca Te Ca Te Ca Te Ca Te Ca Te Ca Te Ca Te Ca S Ca S Ca S Ca S Ca S Ca S Ca S Ca S Ca S Ca S Ca S Ca S Ca S Ca S Ca S Ca S Ca S Ca S Ca S Ca S Ca S Ca S Ca S Ca S Ca S Ca S Ca S Ca S Ca S Ca S Ca S Ca S Ca S Ca S Ca S", "substrate_atoms": 48, "positions_from_the_learned_potential_A": [[2.25, 2.25, 7.17], [0.0, 8.99, 7.01], [0.01, 0.0, 10.21], [2.25, 2.25, 10.26], [2.25, 2.25, 13.42], [0.0, 0.0, 13.42], [0.0, 0.0, 16.6], [2.25, 2.25, 16.6], [2.28, 2.26, 19.79], [8.99, 8.99, 19.7], [8.99, 8.99, 22.7], [2.3, 2.18, 22.99], [2.25, 6.74, 7.17], [0.0, 4.5, 7.01], [0.01, 4.5, 10.21], [2.25, 6.75, 10.26], [2.25, 6.75, 13.42], [0.0, 4.5, 13.42], [0.0, 4.5, 16.6], [2.25, 6.75, 16.6], [2.26, 6.71, 19.8], [8.99, 4.49, 19.75], [8.99, 4.5, 22.85], [2.18, 6.68, 22.99], [6.75, 2.25, 7.17], [4.5, 8.99, 7.01], [4.5, 0.0, 10.21], [6.75, 2.25, 10.26], [6.75, 2.25, 13.42], [4.5, 0.0, 13.42], [4.5, 0.0, 16.6], [6.75, 2.25, 16.6], [6.73, 2.28, 19.79], [4.5, 8.99, 19.75], [4.5, 8.99, 22.85], [6.81, 2.3, 22.99], [6.75, 6.74, 7.17], [4.5, 4.5, 7.01], [4.5, 4.5, 10.21], [6.75, 6.75, 10.26], [6.75, 6.75, 13.42], [4.5, 4.5, 13.42], [4.5, 4.5, 16.6], [6.75, 6.75, 16.6], [6.71, 6.73, 19.79], [4.5, 4.5, 19.81], [4.49, 4.49, 23.12], [6.68, 6.81, 22.98], [8.98, 8.96, 43.31], [8.08, 6.27, 43.39], [8.08, 6.27, 40.55], [8.98, 8.97, 40.52], [8.97, 8.97, 37.7], [8.07, 6.27, 37.7], [8.07, 6.27, 34.85], [8.97, 8.97, 34.85], [8.97, 8.97, 32.0], [8.07, 6.27, 32.0], [8.09, 6.24, 29.16], [8.97, 8.97, 29.22], [8.98, 8.96, 26.54], [8.15, 6.23, 26.36], [1.78, 5.37, 43.31], [0.89, 2.67, 43.39], [0.88, 2.67, 40.55], [1.78, 5.37, 40.52], [1.78, 5.37, 37.7], [0.88, 2.67, 37.7], [0.88, 2.67, 34.85], [1.78, 5.37, 34.85], [1.78, 5.37, 32.0], [0.88, 2.67, 32.0], [0.87, 2.7, 29.16], [1.81, 5.38, 29.15], [1.81, 5.46, 26.33], [0.82, 2.71, 26.36], [5.38, 7.17, 43.31], [4.48, 4.47, 43.39], [4.48, 4.47, 40.55], [5.38, 7.17, 40.52], [5.38, 7.17, 37.7], [4.48, 4.47, 37.7], [4.48, 4.47, 34.85], [5.38, 7.17, 34.85], [5.38, 7.17, 32.0], [4.48, 4.47, 32.0], [4.48, 4.47, 29.14], [5.39, 7.14, 29.15], [5.47, 7.14, 26.32], [4.48, 4.47, 26.06], [7.18, 3.57, 43.31], [6.28, 0.87, 43.39], [6.28, 0.87, 40.55], [7.18, 3.57, 40.52], [7.18, 3.57, 37.7], [6.28, 0.87, 37.7], [6.28, 0.87, 34.85], [7.18, 3.57, 34.85], [7.18, 3.57, 32.0], [6.28, 0.87, 32.0], [6.25, 0.86, 29.16], [7.14, 3.56, 29.15], [7.16, 3.47, 26.32], [6.24, 0.8, 26.35], [3.58, 1.77, 43.31], [2.68, 8.07, 43.39], [2.68, 8.07, 40.55], [3.58, 1.77, 40.52], [3.58, 1.77, 37.7], [2.68, 8.07, 37.7], [2.68, 8.07, 34.85], [3.58, 1.77, 34.85], [3.58, 1.77, 32.0], [2.68, 8.07, 32.0], [2.71, 8.08, 29.16], [3.57, 1.81, 29.15], [3.48, 1.8, 26.32], [2.71, 8.14, 26.37]], "relaxed_positions_A": [[2.25, 2.25, 7.17], [0.0, 8.99, 7.01], [0.01, 0.0, 10.21], [2.25, 2.25, 10.26], [2.25, 2.25, 13.42], [0.0, 0.0, 13.42], [0.0, 0.0, 16.6], [2.25, 2.25, 16.6], [2.28, 2.26, 19.79], [8.99, 8.99, 19.7], [8.99, 8.99, 22.7], [2.3, 2.18, 22.99], [2.25, 6.74, 7.17], [0.0, 4.5, 7.01], [0.01, 4.5, 10.21], [2.25, 6.75, 10.26], [2.25, 6.75, 13.42], [0.0, 4.5, 13.42], [0.0, 4.5, 16.6], [2.25, 6.75, 16.6], [2.26, 6.71, 19.8], [8.99, 4.49, 19.75], [8.99, 4.5, 22.85], [2.18, 6.68, 22.99], [6.75, 2.25, 7.17], [4.5, 8.99, 7.01], [4.5, 0.0, 10.21], [6.75, 2.25, 10.26], [6.75, 2.25, 13.42], [4.5, 0.0, 13.42], [4.5, 0.0, 16.6], [6.75, 2.25, 16.6], [6.73, 2.28, 19.79], [4.5, 8.99, 19.75], [4.5, 8.99, 22.85], [6.81, 2.3, 22.99], [6.75, 6.74, 7.17], [4.5, 4.5, 7.01], [4.5, 4.5, 10.21], [6.75, 6.75, 10.26], [6.75, 6.75, 13.42], [4.5, 4.5, 13.42], [4.5, 4.5, 16.6], [6.75, 6.75, 16.6], [6.71, 6.73, 19.79], [4.5, 4.5, 19.81], [4.49, 4.49, 23.12], [6.68, 6.81, 22.98], [8.98, 8.96, 43.31], [8.08, 6.27, 43.39], [8.08, 6.27, 40.55], [8.98, 8.97, 40.52], [8.97, 8.97, 37.7], [8.07, 6.27, 37.7], [8.07, 6.27, 34.85], [8.97, 8.97, 34.85], [8.97, 8.97, 32.0], [8.07, 6.27, 32.0], [8.09, 6.24, 29.16], [8.97, 8.97, 29.22], [8.98, 8.96, 26.54], [8.15, 6.23, 26.36], [1.78, 5.37, 43.31], [0.89, 2.67, 43.39], [0.88, 2.67, 40.55], [1.78, 5.37, 40.52], [1.78, 5.37, 37.7], [0.88, 2.67, 37.7], [0.88, 2.67, 34.85], [1.78, 5.37, 34.85], [1.78, 5.37, 32.0], [0.88, 2.67, 32.0], [0.87, 2.7, 29.16], [1.81, 5.38, 29.15], [1.81, 5.46, 26.33], [0.82, 2.71, 26.36], [5.38, 7.17, 43.31], [4.48, 4.47, 43.39], [4.48, 4.47, 40.55], [5.38, 7.17, 40.52], [5.38, 7.17, 37.7], [4.48, 4.47, 37.7], [4.48, 4.47, 34.85], [5.38, 7.17, 34.85], [5.38, 7.17, 32.0], [4.48, 4.47, 32.0], [4.48, 4.47, 29.14], [5.39, 7.14, 29.15], [5.47, 7.14, 26.32], [4.48, 4.47, 26.06], [7.18, 3.57, 43.31], [6.28, 0.87, 43.39], [6.28, 0.87, 40.55], [7.18, 3.57, 40.52], [7.18, 3.57, 37.7], [6.28, 0.87, 37.7], [6.28, 0.87, 34.85], [7.18, 3.57, 34.85], [7.18, 3.57, 32.0], [6.28, 0.87, 32.0], [6.25, 0.86, 29.16], [7.14, 3.56, 29.15], [7.16, 3.47, 26.32], [6.24, 0.8, 26.35], [3.58, 1.77, 43.31], [2.68, 8.07, 43.39], [2.68, 8.07, 40.55], [3.58, 1.77, 40.52], [3.58, 1.77, 37.7], [2.68, 8.07, 37.7], [2.68, 8.07, 34.85], [3.58, 1.77, 34.85], [3.58, 1.77, 32.0], [2.68, 8.07, 32.0], [2.71, 8.08, 29.16], [3.57, 1.81, 29.15], [3.48, 1.8, 26.32], [2.71, 8.14, 26.37]], "largest_force_eV_per_A": 0.06}, "run_times": ["structure search with the learned potential PET-MAD and D3 (118 atoms): 105 s on 16 vCPUs (AMD EPYC).", "r²SCAN+rVV10 potentials and edges of a bulk crystal in our DFT code, 2 runs (2 atoms): 4 s each on 16 vCPUs (AMD EPYC).", "HSE06 band edges of a bulk crystal in our DFT code, 2 runs (2 atoms): 4 to 10 s each on 16 vCPUs (AMD EPYC, Intel Xeon).", "r²SCAN+rVV10 relaxation of a slab in our DFT code, 3 runs (48 to 118 atoms): 27 to 62 s each on 16 vCPUs (AMD EPYC).", "r²SCAN+rVV10 single point of a slab in our DFT code, 3 runs (48 to 118 atoms): 45 to 406 s each on 16 vCPUs (AMD EPYC)."]}